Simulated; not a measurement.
{"formula": "Fr2RbCmF6", "space_group": "Fm-3m", "property": "effective masses", "method": {"name": "r²SCAN without spin–orbit coupling or phonons, as the bare bands' conductivity masses, averaged over each edge's carriers at 300 K", "program": "The DFT code and BoltzTraP2 26.3.1"}, "notes": ["The distance to the next band is the least at one k-point, among the states within 0.1 eV of the edge.", "A density-of-states mass is that of one band with both spins which would hold as many carriers.", "The moments are held in their order, which a real crystal may have lost at 300 K. Another order, even of nearly the same energy, can halve or double a heavy mass.", "In reality an actinide's 5f bands are much changed by spin–orbit coupling and by correlation, which are left out, so the figures for any edge that is made of them are only a rough guide.", "The remaining notes are on the crystal's structure and ground state.", "Nearly all the compounds of Cm and Fr from which the hull is built are copies of like elements' compounds, so a missing competing phase is likelier than usual.", "The gap of a halide in r²SCAN is typically 25 to 35% too narrow, by our tests.", "With spin–orbit coupling a gap in r²SCAN is usually too narrow, so it needn't be nearer the real one than the gap without.", "r²SCAN can choose the wrong magnetic order, or give one to a crystal that really has none."], "caution": "Some of these results are doubtful; see the notes after them.", "values": {"electron_mass_mₑ": 0.43, "electron_density_of_states_mass_mₑ": 0.27, "effective_density_of_conduction_states_at_300_K_per_cm3": 3.5e+18, "conduction_bottom_at": "Γ", "distance_to_the_next_conduction_band_of_its_spin_eV": 1.95, "distance_to_the_conduction_bottom_of_the_other_spin_eV": 0.1, "hole_mass_mₑ": 32, "hole_density_of_states_mass_mₑ": 34, "effective_density_of_valence_states_at_300_K_per_cm3": 5.1e+21, "valence_top_at": "Γ", "distance_to_the_next_valence_band_of_its_spin_eV": 0.0, "distance_to_the_valence_top_of_the_other_spin_eV": 2.73}, "structure": {"cell": {"a": 9.879}, "sites": [["Fr", "8c", 0.25, 0.25, 0.25], ["Rb", "4a", 0, 0, 0], ["Cm", "4b", 0.5, 0.5, 0.5], ["F", "24e", 0.2707, 0, 0]], "relaxed_in": "r²SCAN", "starting_structure": "a guess, made by putting other elements into another crystal's structure, with its cell estimated from like compounds, by learned potentials and a fit to DFT's volumes"}, "ground_state": {"method": "r²SCAN", "program": "dft", "energy_above_hull_meV_per_atom": 13, "magnetic_order": "ferromagnetic", "kind_of_order_is_decided_in_this_method": false}, "notes_on_the_results": {"notes": ["Three bands of one spin meet at the valence top, to within 5 meV.", "The remaining notes are on the crystal's structure and ground state.", "The magnetic order is undecided, since the lowest states are too close to rank with confidence.", "The gap depends on the order: in r²SCAN and on the same k-points, another state, with opposed spins and no net moment, has a gap that is 0.07 eV wider."], "on_the_method": {"known_error": "We have no test on magnets or on bands as narrow as its holes', whose masses depend strongly on the functional, and whose real carriers often hop as small polarons."}}, "run_times": {"this_property": ["r²SCAN single point with band energies, 4 runs (10 atoms, 6×6×6 k-mesh, spin-polarised): from 44 s (bands at 10 k-points) to 2.0 min (bands at 16 k-points) on 4 vCPUs (Intel Xeon), summing to 5.7 min.", "r²SCAN single point with band energies, 3 runs (10 atoms, 6×6×6 k-mesh, spin-polarised): from 28 s (bands at 82 k-points) to 72 s (bands at 320 k-points) on 16 vCPUs (Intel Xeon), summing to 2.7 min.", "BoltzTraP2, band interpolation and Boltzmann transport (10 atoms, 8 bands, 104 irreducible k-points): 7 s on 4 vCPUs (Intel Xeon).", "Together these used 67 vCPU-minutes."]}}